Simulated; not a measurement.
{"reaction": "ScBr3 + CH3C(O)OH → Sc(CH3C(O)O)Br2 + HBr", "what": "Protolysis in the gas: the CH3C(O)O of CH3C(O)OH takes the place of Br on Sc, and that leaves with its H.", "abbreviations": {"CH3C(O)O": "acetate"}, "about": "One reaction of two uncharged molecules in the gas. The first is a precursor for atomic layer or chemical vapour deposition, a fragment of one or the product of its earlier exchanges, and the other a co-reactant, etchant, by-product or radical that it may meet. Such reactions run where doses overlap, and are only analogues of those on a surface. The reaction was listed by rule, so the same pair may react faster in another way, and its molecules may never have been made. Each is taken as a monomer, though some, such as BH3 and many of Al's, dimerise. Formulas show which atoms are joined, and no multiple bonds.", "method": {"program": "PySCF 2.15.1, in Gaussian basis sets with density fitting. Elements beyond Kr have scalar-relativistic core potentials, and lighter ones no relativity.", "search": "The learned potential OrbMol-v2 searched each molecule's shapes, conformers and spins. It sought the path from random guesses with the bonds half made, and by drawing the free molecules together, and followed each saddle down on both sides. Isomers of one complex are taken to interconvert freely.", "structures": "The lowest few forms of each molecule and the lowest path's saddles were relaxed in ωB97X-D3(BJ), in def2-TZVP with def2-SVP on C and H. So were that path's intermediates, and the reactants' complex and the deepest one where the potential binds them by over 34 kJ/mol, in one whole spin. That functional also gave the harmonic vibrations (by finite differences), the dipoles, the Mayer bond orders and the Hirshfeld charges, whose free atoms are spherical, spin-restricted Hartree–Fock ones.", "energies": "Single points on those structures in def2-TZVPD, with no counterpoise correction. ωB97M-V is the main method, and each molecule has the spin that is lowest in it. Open shells are unrestricted, and so is a singlet saddle, pair's complex or molecule with a partly filled d shell, where ωB97X-D3(BJ) finds that lower. Those states were tested for stability only in that functional, from which the others start. The d⁰ molecules of Cr, Ru and Os were tested too, unless a doubt says otherwise, but are taken as open shells only where all four functionals prefer that by 8 kJ/mol or more, since exact exchange favours it. Other singlet molecules are restricted and untested. r²SCAN has no exact exchange, and usually puts barriers too low. Spin–orbit coupling is left out, but for the levels of free O, OH and halogen atoms, which are from separate first-order PBE0 runs in our DFT code.", "CCSD(T)": "On restricted Hartree–Fock orbitals with a frozen core, in def2-TZVPP, plus MP2's change on going to def2-QZVPP. It isn't extrapolated to a complete basis. Transition metals' outer s and p shells, and the d shells of Ga to Br and In to I, are correlated in these valence bases with no counterpoise correction, which overbinds their saddles and complexes (by up to 26 kJ/mol, or 39%, in a few tests in MP2).", "thermal_terms": "Ideal gases at 1 bar, of rigid rotors with unscaled harmonic vibrations, each in one conformer. The entropy of modes under about 100 cm⁻¹ is damped by Grimme's formula. All the methods share these terms.", "rates": "Transition-state theory from the free reactants over each saddle, with Eckart's tunnelling. That is in series with their meeting, as hard spheres 5 Å across, and with the products' parting, by detailed balance with such a meeting (or for a single product, with its falling apart at kT/h). They're forward rates, in the limit of high pressure, with any complex in a steady state. An error of 10 kJ/mol changes one eightfold at 300 °C. The shared entropies' error can be tenfold too, and isn't in the spread."}, "known_errors": ["Against measurements on small molecules, ωB97M-V missed three of our five marks. Its reaction enthalpies are off by 7 kJ/mol on average (8%) in 27 cases with no transition metal, which passed, and by 20 (24%) in 14 with one, which missed. Its 16 rates of abstraction are off threefold on average, which passed. Its 12 other rates are off twentyfold, and their changes between like cases by 106%, which missed. The worst are its only two of transition metals: Ti(NMe2)4 with NH3 is ten million times too slow, for no known reason, and Fe(CO)4 with H2, which changes spin, 20,000 times too fast. Its 20 activation energies are off by 7 kJ/mol (42%), which missed. In that order CCSD(T), which lacks that Ti case, is off by 6%, 16%, elevenfold, eightfold and 21%. Four more cases have no calculated rate. Nearly all the rates are of silanes and germanes, and none is of Mo, W, Ru, Rh or Ir, nor of an exchange between centres, a silylation, an addition to an oxo or a transfer of O.", "In 47 random cases with a rate, most of them small, a separate search from other random starts gave one over ten times higher in 1 (2%), by 300,000 times, and over ten times lower in 2.", "DFT refines only the potential's lowest saddle for a stage, unless that fails. "], "molecules": {"ScBr3": {"spin": "singlet", "reacting_bonds": ["Sc–Br 2.41 Å, order 1.12"], "charges_e": ["Sc +0.59"], "dipole_D": 0.01, "symmetry_number": 6}, "CH3C(O)OH": {"spin": "singlet", "reacting_bonds": ["H–O 0.97 Å, order 0.95"], "dipole_D": 1.77, "symmetry_number": 1}, "Sc(CH3C(O)O)Br2": {"spin": "singlet", "reacting_bonds": ["Sc–O 2.07 Å, order 0.58; summed over that group's 2 donor atoms, 1.16"], "charges_e": ["Sc +0.59"], "dipole_D": 4.71, "symmetry_number": 2}, "HBr": {"spin": "singlet", "reacting_bonds": ["H–Br 1.42 Å, order 0.99"], "dipole_D": 0.95, "symmetry_number": 1}}, "reaction_enthalpy_at_298_K_kJ_mol": {"ωB97M-V": -71.6, "PW6B95-D3(BJ)": -65.6, "PBE0-D3(BJ)": -63.7, "r²SCAN-D4": -70.2, "CCSD(T)": -76.3, "range": "12.6 kJ/mol, 18% of their mean size", "signs": "agree"}, "of_which_zero_point_kJ_mol": -12.8, "reaction_entropy_at_298_K_J_mol_K": -25.3, "ωB97M-V_reaction_free_energy_at_1_bar_kJ_mol": {"100 °C": -62.0, "200 °C": -59.5, "300 °C": -57.1, "400 °C": -54.8}, "paths": [{"whole_spin": "singlet", "tries": 192, "path": "The lowest found. A lower one may exist.", "stages": [{"saddle_between": "the reactants' complex and the products' complex, by descents in DFT", "imaginary_mode_cm-1": "396i", "enthalpy_over_the_free_reactants_at_298_K_kJ_mol": {"ωB97M-V": -75.1, "PW6B95-D3(BJ)": -70.9, "PBE0-D3(BJ)": -77.1, "r²SCAN-D4": -87.1, "CCSD(T)": -83.0, "range": "16.2 kJ/mol, 21% of their mean size", "signs": "agree"}, "of_which_zero_point_kJ_mol": -12.8, "entropy_at_298_K_J_mol_K": -167.5, "parting": ["Sc–Br 2.69 Å, order 0.51", "H–O 1.44 Å, order 0.17"], "forming": ["Sc–O 2.08 Å, order 0.56; summed over that group's 2 donor atoms, 0.88", "H–Br 1.54 Å, order 0.72"], "charge_on_the_first_reactants_atoms_e": -0.02, "structure_Å": "Sc 0.00 0.00 0.00; Br -2.00 -0.75 1.15; Br 2.01 -1.16 0.70; Br 0.78 2.52 0.56; C -1.42 0.87 -3.73; H -1.48 1.94 -4.00; H -0.83 0.31 -4.46; H -2.44 0.46 -3.70; C -0.84 0.72 -2.36; O -0.14 -0.29 -2.05; O -1.10 1.59 -1.45; H -0.22 2.35 -0.61"}], "lowest_complexes_found": [{"what": "the reactants' complex", "enthalpy_over_the_free_reactants_at_298_K_kJ_mol": {"ωB97M-V": -166.7, "PW6B95-D3(BJ)": -160.3, "PBE0-D3(BJ)": -166.6, "r²SCAN-D4": -168.0, "range": "7.7 kJ/mol, 5% of their mean size", "signs": "agree"}, "entropy_at_298_K_J_mol_K": -160.6, "parting": ["Sc–Br 2.50 Å, order 0.85", "H–O 1.00 Å, order 0.86"], "forming": ["Sc–O 2.08 Å, order 0.39", "H–Br 2.24 Å, order 0.16"], "charge_on_the_first_reactants_atoms_e": -0.26}]}], "rates": {"°C": [100, 200, 300, 400], "log10_rate_constant_cm3_per_molecule_and_s": {"ωB97M-V": [-9.5, -9.5, -9.4, -9.5], "PW6B95-D3(BJ)": [-9.5, -9.5, -9.5, -9.7], "PBE0-D3(BJ)": [-9.5, -9.5, -9.4, -9.5], "r²SCAN-D4": [-9.5, -9.5, -9.4, -9.4], "CCSD(T)": [-9.5, -9.5, -9.4, -9.4], "range": [0.0, 0.0, 0.1, 0.3]}, "ωB97M-V_log10_chance_per_collision": [0.0, 0.0, 0.0, -0.2], "ωB97M-V_limited_at_300_°C_by": "the reactants' meeting, so this is only a ceiling, and the need to line up can make the real rate far lower", "ωB97M-V_tunnelling_factor_at_the_highest_saddle": [1.0, 1.0, 1.0, 1.0]}, "doubts": ["Some of these results are doubtful; see the notes after them."], "notes_on_the_results": {"doubts": ["Its highest saddle lies below the free reactants in electronic energy, where transition-state theory overstates the rate. No barrier was sought on the way into the complex before it."]}, "run_times": ["search over shapes, conformers and spins, with the learned potential OrbMol-v2, 4 runs (2 to 10 atoms): 14 to 22 s each on 4 vCPUs (AMD EPYC, Intel Xeon).", "ωB97X-D3(BJ) relaxations and vibrations, and single points in four functionals, in PySCF, 2 runs (4 to 10 atoms): 132 to 716 s each on 8 vCPUs (AMD EPYC).", "ωB97X-D3(BJ) relaxations and vibrations, and single points in four functionals, in PySCF, 2 runs (2 to 8 atoms): 10 to 142 s each on 4 vCPUs (AMD EPYC).", "search for a reaction's path, with the learned potential OrbMol-v2, 2 runs (12 atoms): 148 to 675 s each on 16 vCPUs (AMD EPYC, Intel Xeon).", "ωB97X-D3(BJ) saddle search and vibrations, and single points in four functionals, in PySCF (12 atoms): 3,138 s on 16 vCPUs (Intel Xeon).", "ωB97X-D3(BJ) relaxation of a complex, its vibrations, and single points in four functionals, in PySCF (12 atoms): 1,767 s on 16 vCPUs (AMD EPYC).", "CCSD(T) in a triple-zeta basis, and MP2 in that and a quadruple-zeta one, in PySCF (12 atoms): 6,766 s on 32 vCPUs (AMD EPYC).", "CCSD(T) in a triple-zeta basis, and MP2 in that and a quadruple-zeta one, in PySCF, 2 runs (4 to 8 atoms): 94 to 346 s each on 8 vCPUs (AMD EPYC).", "CCSD(T) in a triple-zeta basis, and MP2 in that and a quadruple-zeta one, in PySCF (10 atoms): 2,662 s on 16 vCPUs (AMD EPYC).", "CCSD(T) in a triple-zeta basis, and MP2 in that and a quadruple-zeta one, in PySCF (2 atoms): 6 s on 4 vCPUs (AMD EPYC)."]}